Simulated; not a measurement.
{"material": "I-43d Bi₄Ge₃O₁₂(100) on I4/mmm SrO₂(001)", "family": "junctions of semiconductors and insulators", "design": {"substrate": "SrO2", "film": "Bi4Ge3O12", "fit": 1}, "method": "One abrupt interface between two stoichiometric slabs in vacuum, at 0 K, with the film strained to the substrate. Indices are on the axes of each space group's standard setting. Each crystal was relaxed beforehand in r²SCAN+rVV10 in VASP. The learned potential PET-MAD ranked its faces and endings, and with D3 chose the arrangement, and but for magnetic metals and some other magnets set the film's thinning and inner displacements and each slab's far face, which DFT holds as they are. r²SCAN+rVV10 in our DFT code (PAW, 480 eV, dipole correction) relaxed up to 6 Å on each side of the interface, and the same atoms of each slab alone, for up to three pairs of endings. The values are those of the pair with the highest work of separation less the cost of its two cuts, which is the potential's less what the bare slabs gain in DFT. Band edges are those of the unstrained bulk crystals in HSE06, plus any spin–orbit shift, lined up by the atoms' potentials in each slab's middle, and followed to the interface along any field there. The spin–orbit shifts of Bi₄Ge₃O₁₂ are HSE06's own, on that build. They're how far the whole zone's edges move, against the mean potential, when the coupling is turned on. The spin–orbit shifts of SrO₂ are from r²SCAN in VASP.", "check_against_measurements": {"summary": "The valence offsets were compared with published measurements on 103 pairs, whatever face was measured, and the conduction offsets on 40, many of them derived from measured gaps. They were 0.91 and 0.93 eV off (root mean square). Half of the valence offsets were within 0.38 eV, but 19 missed by over 1 eV, and the worst by 3.9 eV. Sorted afterwards, those with a face that is said to be made neutral by a partly filled plane, or with a warning of a field, did no better than predicting no change, and those with a gap of over 6 eV were about 1.2 eV off. The work and the dipole are unchecked. About a fifth of the library was added after this comparison: most of its magnets, ordered alloys and semimetals, every crystal of over 24 atoms, and those with Pr, Nd or a noble gas.", "properties": {"valence offset": {"bar": "missed, with a mean error in a change of 0.92 eV, against a bar of 0.35 and 1.76 for predicting no change", "least_change_taken_as_resolved": "0.95 eV"}, "conduction offset": {"bar": "missed, with a mean error in a change of 0.70 eV, against a bar of 0.35 and 1.42 for predicting no change", "least_change_taken_as_resolved": "0.95 eV"}}}, "known_limit": "Our DFT code often warns that a k-mesh, which is shifted off Γ, lacks the crystal's symmetry. For 107 bulk crystals with that warning, the HSE06 gaps were within 0.1 eV of VASP's. Its effect on the slabs is untested.", "warnings": ["Only those faces of Bi₄Ge₃O₁₂ that have small cells were tried, so it may have one of lower energy.", "Nothing tests how far the two crystals would react in time, or whether this interface could be grown. Other faces, endings or oxygen contents can give very different values."], "caution": "Some of these results are doubtful; see the notes after them.", "substrate": {"formula": "SrO2", "space_group": "I4/mmm", "lattice_lengths_A": [3.532, 3.532, 6.64], "face": "(001)", "cells_in_the_ending": 1, "outer_planes_before_relaxing": "O, Sr at 0.7 Å, O at 1.5 Å", "on_the_relaxed_bare_face": "each element's outermost atom lies at a depth of 0.0 Å for O and 0.8 Å for Sr", "hse06_gap_eV": 4.7, "r2scan_rvv10_gap_without_spin_orbit_coupling_eV": 3.46, "spin_orbit_coupling_included": true, "bare_ionisation_energy_eV": 5.97, "bare_electron_affinity_eV": 1.27}, "film": {"formula": "Bi4Ge3O12", "space_group": "I-43d", "lattice_lengths_A": [10.468, 10.468, 10.468], "face": "(100)", "cells_in_the_ending": 1, "outer_planes_before_relaxing": "O, Ge at 1.3 Å, O₂ at 1.7 Å, Bi₂O₂ at 2.1 Å (the cut goes through a plane of GeO₄, and leaves it partly filled, with O)", "on_the_relaxed_bare_face": "each element's outermost atom lies at a depth of 0.0 Å for O, 0.5 Å for Bi and 0.7 Å for Ge", "note": "The lattice lengths are the unstrained crystal's, and the bare levels the strained film's.", "hse06_gap_eV": 4.44, "r2scan_rvv10_gap_without_spin_orbit_coupling_eV": 4.15, "spin_orbit_coupling_included": true, "bare_ionisation_energy_eV": null, "bare_electron_affinity_eV": null}, "fit": "1 cell of Bi₄Ge₃O₁₂(100) on 9 of SrO₂(001), with [001] along [100], in 112.3 Å² and 295 atoms; the film is strained by +1.2% and +1.2% in the plane and −0.2% along its normal", "values": {"valence_offset_eV": -1.32, "conduction_offset_eV": -1.59, "work_of_separation_J_per_m2": 0.36, "shortest_distance_across_A": 2.53, "interface_dipole_eV": null, "alignment": "staggered (type II), with the lower conduction edge in Bi₄Ge₃O₁₂ and the higher valence edge in SrO₂"}, "standard_errors": {}, "definitions": {"valence_offset_eV": "The film's valence edge less the substrate's.", "conduction_offset_eV": "The film's conduction edge less the substrate's.", "work_of_separation_J_per_m2": "The energy to part the interface into two relaxed slabs, with the film still strained.", "shortest_distance_across_A": "The shortest distance between an atom of the substrate and one of the film.", "interface_dipole_eV": "How far joining raises the film's levels against the substrate's, from where a common vacuum level puts them."}, "search": ["the learned potential PET-MAD, with D3's dispersion, relaxed 32 placings, and has a work of separation of 0.35 J/m² for this one", "SrO₂ ends, before relaxing and in one cell of its face, in O, Sr at 0.7 Å, O at 1.5 Å", "Bi₄Ge₃O₁₂ ends, before relaxing and in one cell of its face, in O, Ge at 1.3 Å, O₂ at 1.7 Å, Bi₂O₂ at 2.1 Å (the cut goes through a plane of GeO₄, and leaves it partly filled, with O)"], "other_endings": [], "bonding": "shortest distance across 2.53 Å (O–Sr, the film's atom first); contacts within 1.17 times their covalent radii and 0.7 Å of both atoms' shortest: O–Sr 1.8 per nm² at 2.53–2.69 Å", "structure": {"cell_A": [[10.595, 0.0, 0.0], [0.0, 10.595, 0.0], [0.0, 0.0, 53.76]], "symbols": "O Sr O O Sr O O Sr O O Sr O O Sr O O Sr O O Sr O O Sr O O Sr O O Sr O O Sr O O Sr O O Sr O O Sr O O Sr O O Sr O O Sr O O Sr O O Sr O O Sr O O Sr O O Sr O O Sr O O Sr O O Sr O O Sr O O Sr O O Sr O O Sr O O Sr O O Sr O O Sr O O Sr O O Sr O O Sr O O Sr O O Sr O O Sr O O Sr O O Sr O O Sr O O Sr O O Sr O O Sr O O Sr O O Sr O O Sr O O Sr O O Sr O O Sr O O Sr O O Sr O O Sr O O Sr O O Ge O O O O Bi Bi Ge O O O Bi Bi O O O O Ge Ge O O O O Bi Bi Ge O O O O Bi Bi O O O O Ge Ge O O O O Bi Bi Ge O O O O Bi Bi O O O O Ge Ge O O O O Bi Bi Ge O O O O Bi Bi O O O O Ge Ge O O O O Bi Bi Ge O O O O Bi Bi O O O O Ge Ge O O O O Bi Bi Ge O O O O Bi Bi O O O O Ge Ge O O O O Bi Bi Ge O O O Bi Bi O O O O Ge O", "substrate_atoms": 162, "positions_from_the_learned_potential_A": [[3.53, 3.52, 7.05], [1.76, 1.76, 7.85], [3.53, 3.53, 8.56], [1.76, 1.77, 10.41], [10.59, 0.0, 11.16], [1.77, 1.77, 11.9], [0.0, 0.0, 13.72], [1.77, 1.77, 14.47], [0.0, 0.0, 15.22], [1.77, 1.77, 17.04], [0.0, 0.0, 17.79], [1.77, 1.77, 18.54], [0.0, 0.0, 20.36], [1.77, 1.76, 21.15], [10.59, 0.0, 21.85], [1.78, 1.75, 23.77], [0.0, 0.0, 24.48], [1.75, 1.83, 25.28], [3.53, 7.06, 7.05], [1.76, 5.29, 7.85], [3.53, 7.06, 8.56], [1.76, 5.3, 10.41], [10.59, 3.53, 11.16], [1.77, 5.3, 11.9], [0.0, 3.53, 13.72], [1.77, 5.3, 14.47], [0.0, 3.53, 15.22], [1.77, 5.3, 17.04], [0.0, 3.53, 17.79], [1.77, 5.3, 18.54], [0.0, 3.53, 20.36], [1.78, 5.29, 21.12], [0.02, 3.54, 21.85], [1.81, 5.27, 23.72], [0.0, 3.55, 24.54], [1.77, 5.33, 25.23], [3.53, 10.59, 7.05], [1.76, 8.82, 7.85], [3.53, 10.59, 8.56], [1.76, 8.83, 10.41], [10.59, 7.06, 11.16], [1.77, 8.83, 11.9], [0.0, 7.06, 13.72], [1.77, 8.83, 14.47], [0.0, 7.06, 15.22], [1.77, 8.83, 17.04], [0.0, 7.06, 17.79], [1.77, 8.83, 18.54], [0.0, 7.06, 20.36], [1.79, 8.84, 21.13], [0.0, 7.06, 21.83], [1.78, 8.81, 23.66], [0.04, 7.03, 24.27], [1.69, 8.76, 25.15], [7.06, 3.52, 7.05], [5.29, 1.76, 7.85], [7.06, 3.53, 8.56], [5.29, 1.77, 10.41], [3.53, 0.0, 11.16], [5.3, 1.77, 11.9], [3.53, 0.0, 13.72], [5.3, 1.77, 14.47], [3.53, 0.0, 15.22], [5.3, 1.77, 17.04], [3.53, 0.0, 17.79], [5.3, 1.77, 18.54], [3.53, 0.0, 20.36], [5.29, 1.76, 21.14], [3.54, 0.01, 21.86], [5.28, 1.81, 23.73], [3.47, 10.59, 24.72], [5.31, 1.74, 25.23], [7.06, 7.06, 7.05], [5.29, 5.29, 7.85], [7.06, 7.06, 8.56], [5.29, 5.3, 10.41], [3.53, 3.53, 11.16], [5.3, 5.3, 11.9], [3.53, 3.53, 13.72], [5.3, 5.3, 14.47], [3.53, 3.53, 15.22], [5.3, 5.3, 17.04], [3.53, 3.53, 17.79], [5.3, 5.3, 18.54], [3.53, 3.53, 20.36], [5.3, 5.3, 21.12], [3.53, 3.53, 21.85], [5.3, 5.36, 23.65], [3.55, 3.54, 24.44], [5.28, 5.28, 25.15], [7.06, 10.59, 7.05], [5.29, 8.82, 7.85], [7.06, 10.59, 8.56], [5.29, 8.83, 10.41], [3.53, 7.06, 11.16], [5.3, 8.83, 11.9], [3.53, 7.06, 13.72], [5.3, 8.83, 14.47], [3.53, 7.06, 15.22], [5.3, 8.83, 17.04], [3.53, 7.06, 17.79], [5.3, 8.83, 18.54], [3.53, 7.06, 20.36], [5.28, 8.83, 21.14], [3.53, 7.05, 21.85], [5.26, 8.93, 23.71], [3.55, 7.08, 24.51], [5.36, 8.89, 25.19], [10.59, 3.52, 7.05], [8.83, 1.76, 7.85], [10.59, 3.53, 8.56], [8.82, 1.77, 10.41], [7.06, 0.0, 11.16], [8.83, 1.77, 11.9], [7.06, 0.0, 13.72], [8.83, 1.77, 14.47], [7.06, 0.0, 15.22], [8.83, 1.77, 17.04], [7.06, 0.0, 17.79], [8.83, 1.77, 18.54], [7.06, 0.0, 20.36], [8.84, 1.78, 21.13], [7.09, 0.0, 21.84], [8.85, 1.8, 23.7], [7.06, 0.05, 24.33], [8.82, 1.78, 25.2], [10.59, 7.06, 7.05], [8.83, 5.29, 7.85], [10.59, 7.06, 8.56], [8.82, 5.3, 10.41], [7.06, 3.53, 11.16], [8.83, 5.3, 11.9], [7.06, 3.53, 13.72], [8.83, 5.3, 14.47], [7.06, 3.53, 15.22], [8.83, 5.3, 17.04], [7.06, 3.53, 17.79], [8.83, 5.3, 18.54], [7.06, 3.53, 20.36], [8.82, 5.28, 21.12], [7.06, 3.52, 21.85], [8.83, 5.28, 23.65], [7.06, 3.56, 24.49], [8.88, 5.35, 25.15], [10.59, 10.59, 7.05], [8.83, 8.82, 7.85], [10.59, 10.59, 8.56], [8.82, 8.83, 10.41], [7.06, 7.06, 11.16], [8.83, 8.83, 11.9], [7.06, 7.06, 13.72], [8.83, 8.83, 14.47], [7.06, 7.06, 15.22], [8.83, 8.83, 17.04], [7.06, 7.06, 17.79], [8.83, 8.83, 18.54], [7.06, 7.06, 20.36], [8.83, 8.83, 21.1], [7.08, 7.09, 21.84], [8.87, 8.81, 23.71], [7.07, 7.08, 24.38], [8.83, 8.88, 25.21], [10.47, 6.53, 46.71], [10.36, 6.86, 45.11], [9.12, 4.14, 44.09], [6.39, 2.42, 44.53], [6.83, 9.07, 43.58], [9.28, 7.93, 44.29], [6.92, 7.07, 44.06], [8.76, 10.16, 44.05], [7.72, 3.14, 43.66], [0.72, 6.11, 43.82], [0.36, 10.34, 43.75], [4.88, 6.92, 43.44], [0.48, 4.11, 43.13], [4.55, 2.56, 43.07], [2.62, 1.55, 43.31], [3.25, 4.42, 43.06], [6.75, 4.3, 42.73], [8.5, 1.73, 42.88], [4.02, 5.85, 42.4], [1.43, 0.46, 42.61], [7.55, 6.91, 42.03], [8.92, 9.73, 41.93], [3.01, 7.07, 41.6], [2.22, 9.72, 41.72], [4.4, 9.23, 41.57], [0.93, 7.63, 41.58], [8.02, 8.4, 41.19], [4.92, 5.23, 41.0], [0.55, 1.35, 41.31], [0.64, 5.33, 41.24], [4.73, 0.85, 41.24], [8.97, 1.35, 40.8], [7.05, 4.88, 40.7], [9.41, 3.51, 40.78], [6.68, 2.71, 40.49], [6.61, 9.0, 40.31], [9.34, 7.73, 40.22], [5.37, 1.74, 39.85], [0.03, 4.39, 39.86], [3.97, 9.15, 39.45], [1.39, 7.55, 39.45], [1.36, 3.49, 39.15], [4.0, 2.61, 39.15], [1.76, 1.32, 38.99], [3.6, 4.78, 38.99], [2.68, 8.35, 38.56], [6.13, 0.83, 38.58], [9.83, 5.27, 38.57], [5.76, 4.91, 38.55], [10.2, 1.2, 38.55], [6.25, 9.27, 38.14], [9.71, 7.43, 38.14], [7.54, 7.03, 37.97], [8.41, 9.67, 37.97], [1.88, 9.63, 37.67], [3.48, 7.06, 37.67], [9.3, 0.42, 37.26], [6.65, 5.69, 37.26], [2.03, 1.7, 36.87], [3.34, 4.4, 36.87], [8.36, 1.69, 36.5], [7.59, 4.42, 36.5], [9.72, 3.96, 36.36], [6.24, 2.14, 36.36], [2.68, 3.05, 35.95], [10.24, 10.33, 35.94], [5.71, 6.36, 35.94], [5.99, 0.02, 35.96], [9.97, 6.08, 35.97], [3.59, 6.61, 35.54], [1.77, 10.09, 35.54], [4.05, 8.73, 35.4], [1.32, 7.96, 35.4], [1.33, 3.7, 35.04], [4.03, 2.4, 35.04], [0.05, 7.02, 34.64], [5.32, 9.67, 34.64], [9.27, 3.85, 34.23], [6.69, 2.25, 34.23], [6.66, 8.79, 33.93], [9.3, 7.91, 33.93], [7.06, 6.62, 33.77], [8.9, 10.08, 33.77], [7.98, 3.05, 33.34], [0.83, 6.13, 33.36], [4.54, 10.57, 33.35], [0.46, 10.21, 33.33], [4.9, 6.5, 33.33], [0.95, 3.97, 32.91], [4.41, 2.14, 32.91], [2.25, 1.73, 32.75], [3.12, 4.37, 32.75], [7.24, 4.43, 32.5], [8.77, 1.75, 32.44], [4.0, 5.7, 32.06], [1.37, 0.36, 32.05], [7.24, 7.06, 31.66], [8.96, 9.54, 31.63], [3.14, 6.97, 31.21], [2.34, 9.75, 31.22], [4.54, 9.2, 31.24], [1.05, 7.35, 30.82], [8.01, 8.38, 30.72], [4.86, 4.81, 30.77], [0.52, 1.02, 30.65], [1.06, 5.2, 30.44], [4.56, 0.81, 30.73], [8.84, 1.43, 30.34], [7.09, 5.09, 30.38], [9.46, 3.46, 30.18], [6.75, 2.66, 30.41], [6.72, 9.47, 30.18], [9.05, 7.27, 29.79], [5.54, 1.76, 29.57], [0.13, 4.25, 29.22], [4.16, 9.27, 29.16], [1.63, 7.72, 28.76], [1.42, 3.12, 28.66], [4.07, 2.58, 28.92], [2.3, 1.06, 29.07], [3.47, 4.63, 28.95], [3.0, 8.57, 28.06], [6.35, 1.01, 28.23], [10.01, 5.2, 27.99], [5.22, 4.81, 27.75], [6.45, 9.51, 28.01], [9.21, 7.38, 27.6], [5.97, 6.96, 29.32], [8.54, 9.38, 28.11], [2.5, 10.1, 27.31], [4.01, 7.31, 27.19], [5.6, 6.51, 27.69], [7.1, 6.95, 26.88]], "relaxed_positions_A": [[3.53, 3.52, 7.05], [1.76, 1.76, 7.85], [3.53, 3.53, 8.56], [1.76, 1.77, 10.41], [10.59, 0.0, 11.16], [1.77, 1.77, 11.9], [0.0, 0.0, 13.72], [1.77, 1.77, 14.47], [0.0, 0.0, 15.22], [1.77, 1.77, 17.04], [0.0, 0.0, 17.79], [1.77, 1.77, 18.54], [0.0, 0.0, 20.36], [1.77, 1.76, 21.13], [10.59, -0.0, 21.85], [1.77, 1.75, 23.74], [0.02, 0.0, 24.44], [1.77, 1.82, 25.24], [3.53, 7.06, 7.05], [1.76, 5.29, 7.85], [3.53, 7.06, 8.56], [1.76, 5.3, 10.41], [10.59, 3.53, 11.16], [1.77, 5.3, 11.9], [0.0, 3.53, 13.72], [1.77, 5.3, 14.47], [0.0, 3.53, 15.22], [1.77, 5.3, 17.04], [0.0, 3.53, 17.79], [1.77, 5.3, 18.54], [0.0, 3.53, 20.36], [1.78, 5.29, 21.1], [0.02, 3.54, 21.85], [1.81, 5.26, 23.69], [0.02, 3.55, 24.5], [1.79, 5.31, 25.19], [3.53, 10.59, 7.05], [1.76, 8.82, 7.85], [3.53, 10.59, 8.56], [1.76, 8.83, 10.41], [10.59, 7.06, 11.16], [1.77, 8.83, 11.9], [0.0, 7.06, 13.72], [1.77, 8.83, 14.47], [0.0, 7.06, 15.22], [1.77, 8.83, 17.04], [0.0, 7.06, 17.79], [1.77, 8.83, 18.54], [0.0, 7.06, 20.36], [1.78, 8.84, 21.11], [-0.01, 7.07, 21.83], [1.81, 8.78, 23.62], [0.07, 7.02, 24.23], [1.71, 8.78, 25.11], [7.06, 3.52, 7.05], [5.29, 1.76, 7.85], [7.06, 3.53, 8.56], [5.29, 1.77, 10.41], [3.53, 0.0, 11.16], [5.3, 1.77, 11.9], [3.53, 0.0, 13.72], [5.3, 1.77, 14.47], [3.53, 0.0, 15.22], [5.3, 1.77, 17.04], [3.53, 0.0, 17.79], [5.3, 1.77, 18.54], [3.53, 0.0, 20.36], [5.3, 1.77, 21.11], [3.54, 0.02, 21.86], [5.3, 1.79, 23.69], [3.5, 10.6, 24.54], [5.32, 1.74, 25.19], [7.06, 7.06, 7.05], [5.29, 5.29, 7.85], [7.06, 7.06, 8.56], [5.29, 5.3, 10.41], [3.53, 3.53, 11.16], [5.3, 5.3, 11.9], [3.53, 3.53, 13.72], [5.3, 5.3, 14.47], [3.53, 3.53, 15.22], [5.3, 5.3, 17.04], [3.53, 3.53, 17.79], [5.3, 5.3, 18.54], [3.53, 3.53, 20.36], [5.3, 5.3, 21.11], [3.54, 3.53, 21.85], [5.32, 5.36, 23.64], [3.56, 3.53, 24.36], [5.27, 5.26, 25.13], [7.06, 10.59, 7.05], [5.29, 8.82, 7.85], [7.06, 10.59, 8.56], [5.29, 8.83, 10.41], [3.53, 7.06, 11.16], [5.3, 8.83, 11.9], [3.53, 7.06, 13.72], [5.3, 8.83, 14.47], [3.53, 7.06, 15.22], [5.3, 8.83, 17.04], [3.53, 7.06, 17.79], [5.3, 8.83, 18.54], [3.53, 7.06, 20.36], [5.29, 8.84, 21.11], [3.54, 7.06, 21.85], [5.29, 8.9, 23.71], [3.55, 7.07, 24.43], [5.37, 8.92, 25.2], [10.59, 3.52, 7.05], [8.83, 1.76, 7.85], [10.59, 3.53, 8.56], [8.82, 1.77, 10.41], [7.06, 0.0, 11.16], [8.83, 1.77, 11.9], [7.06, 0.0, 13.72], [8.83, 1.77, 14.47], [7.06, 0.0, 15.22], [8.83, 1.77, 17.04], [7.06, 0.0, 17.79], [8.83, 1.77, 18.54], [7.06, 0.0, 20.36], [8.84, 1.78, 21.12], [7.09, -0.0, 21.84], [8.87, 1.8, 23.7], [7.08, 0.06, 24.28], [8.83, 1.77, 25.2], [10.59, 7.06, 7.05], [8.83, 5.29, 7.85], [10.59, 7.06, 8.56], [8.82, 5.3, 10.41], [7.06, 3.53, 11.16], [8.83, 5.3, 11.9], [7.06, 3.53, 13.72], [8.83, 5.3, 14.47], [7.06, 3.53, 15.22], [8.83, 5.3, 17.04], [7.06, 3.53, 17.79], [8.83, 5.3, 18.54], [7.06, 3.53, 20.36], [8.83, 5.29, 21.11], [7.06, 3.53, 21.85], [8.84, 5.29, 23.66], [7.07, 3.55, 24.46], [8.89, 5.36, 25.16], [10.59, 10.59, 7.05], [8.83, 8.82, 7.85], [10.59, 10.59, 8.56], [8.82, 8.83, 10.41], [7.06, 7.06, 11.16], [8.83, 8.83, 11.9], [7.06, 7.06, 13.72], [8.83, 8.83, 14.47], [7.06, 7.06, 15.22], [8.83, 8.83, 17.04], [7.06, 7.06, 17.79], [8.83, 8.83, 18.54], [7.06, 7.06, 20.36], [8.84, 8.84, 21.07], [7.08, 7.1, 21.84], [8.88, 8.8, 23.74], [7.07, 7.07, 24.34], [8.82, 8.88, 25.24], [10.35, 6.46, 46.58], [10.24, 6.78, 44.98], [9.01, 4.06, 43.96], [6.27, 2.35, 44.4], [6.71, 8.99, 43.45], [9.16, 7.85, 44.16], [6.8, 6.99, 43.92], [8.64, 10.08, 43.91], [7.6, 3.06, 43.53], [0.6, 6.03, 43.69], [0.24, 10.26, 43.62], [4.76, 6.84, 43.31], [0.36, 4.03, 43.0], [4.43, 2.48, 42.94], [2.5, 1.47, 43.18], [3.13, 4.34, 42.93], [6.63, 4.22, 42.6], [8.38, 1.65, 42.75], [3.9, 5.77, 42.27], [1.31, 0.38, 42.48], [7.43, 6.83, 41.9], [8.8, 9.65, 41.8], [2.89, 6.99, 41.47], [2.1, 9.64, 41.59], [4.28, 9.15, 41.44], [0.81, 7.55, 41.45], [7.9, 8.32, 41.06], [4.8, 5.15, 40.87], [0.43, 1.27, 41.18], [0.52, 5.25, 41.11], [4.61, 0.77, 41.11], [8.85, 1.27, 40.67], [6.93, 4.8, 40.57], [9.29, 3.43, 40.65], [6.56, 2.63, 40.36], [6.49, 8.92, 40.18], [9.22, 7.65, 40.09], [5.25, 1.67, 39.72], [-0.09, 4.31, 39.73], [3.85, 9.07, 39.32], [1.27, 7.47, 39.32], [1.24, 3.41, 39.02], [3.88, 2.53, 39.02], [1.64, 1.24, 38.86], [3.48, 4.7, 38.86], [2.56, 8.27, 38.43], [6.01, 0.75, 38.45], [9.71, 5.2, 38.44], [5.64, 4.83, 38.42], [10.08, 1.12, 38.42], [6.13, 9.19, 38.01], [9.59, 7.35, 38.01], [7.42, 6.95, 37.84], [8.29, 9.59, 37.84], [1.76, 9.56, 37.54], [3.36, 6.98, 37.54], [9.18, 0.34, 37.13], [6.53, 5.61, 37.13], [1.91, 1.62, 36.74], [3.22, 4.32, 36.73], [8.24, 1.61, 36.37], [7.47, 4.34, 36.37], [9.6, 3.88, 36.23], [6.12, 2.06, 36.23], [2.56, 2.97, 35.82], [10.12, 10.25, 35.81], [5.59, 6.28, 35.81], [5.87, -0.06, 35.83], [9.85, 6.01, 35.83], [3.47, 6.53, 35.41], [1.65, 10.01, 35.41], [3.93, 8.65, 35.27], [1.2, 7.89, 35.27], [1.21, 3.62, 34.91], [3.91, 2.32, 34.91], [-0.07, 6.94, 34.51], [5.2, 9.59, 34.51], [9.15, 3.77, 34.1], [6.57, 2.17, 34.1], [6.54, 8.71, 33.8], [9.18, 7.83, 33.8], [6.94, 6.54, 33.64], [8.78, 10.0, 33.64], [7.86, 2.97, 33.21], [0.71, 6.05, 33.22], [4.42, 10.49, 33.22], [0.34, 10.13, 33.2], [4.78, 6.42, 33.19], [0.83, 3.89, 32.78], [4.29, 2.06, 32.78], [2.13, 1.65, 32.62], [3.0, 4.29, 32.62], [7.13, 4.37, 32.38], [8.64, 1.67, 32.31], [3.87, 5.63, 31.93], [1.23, 0.29, 31.92], [7.11, 6.99, 31.55], [8.84, 9.47, 31.52], [3.01, 6.91, 31.11], [2.22, 9.73, 31.04], [4.44, 9.12, 31.08], [0.91, 7.24, 30.7], [7.89, 8.31, 30.6], [4.74, 4.73, 30.66], [0.35, 0.97, 30.54], [0.91, 5.1, 30.38], [4.49, 0.73, 30.61], [8.71, 1.34, 30.2], [6.97, 5.0, 30.26], [9.32, 3.38, 30.09], [6.62, 2.61, 30.32], [6.58, 9.39, 30.08], [8.95, 7.2, 29.69], [5.43, 1.7, 29.45], [-0.01, 4.16, 29.12], [4.03, 9.26, 29.02], [1.54, 7.54, 28.67], [1.3, 3.05, 28.59], [3.98, 2.5, 28.77], [2.19, 0.93, 28.99], [3.36, 4.53, 28.82], [2.85, 8.47, 27.96], [6.32, 0.97, 28.16], [9.89, 5.12, 27.9], [5.13, 4.75, 27.67], [6.4, 9.46, 27.88], [9.15, 7.29, 27.49], [5.79, 6.9, 29.27], [8.46, 9.29, 28.09], [2.23, 10.0, 27.32], [3.9, 7.26, 27.09], [5.5, 6.47, 27.62], [7.03, 6.89, 26.86]], "largest_force_eV_per_A": 0.144}, "notes_on_the_results": {"warnings": ["Bi₄Ge₃O₁₂'s bare levels, and so the dipole, are those of its partly filled plane, and may be far from a real surface's. So may the line-up, where the crystals hardly bond.", "The joined cell has rearranged, moving an atom of O in Bi₄Ge₃O₁₂ by 2.5 Å, and another search could end elsewhere.", "Alone, the slab of Bi₄Ge₃O₁₂ has rearranged, moving an atom of O by 2.6 Å, much as in the joined cell. Its bare levels are that slab's, and the work is measured against it.", "The comparison with measurements had no search of the whole zone, and took every spin–orbit shift from r²SCAN, so it doesn't test how the edges of Bi₄Ge₃O₁₂ are found here."], "why_null": "Values of bare_ionisation_energy_eV, bare_electron_affinity_eV and interface_dipole_eV that aren't known to be sound are left out."}, "run_times": ["structure search with the learned potential PET-MAD and D3 (295 atoms): 1,249 s on 16 vCPUs (AMD EPYC).", "r²SCAN+rVV10 potentials and edges of a bulk crystal in our DFT code, 2 runs (3 to 38 atoms): 7 to 28 s each on 16 vCPUs (AMD EPYC, Intel Xeon).", "HSE06 band edges of a bulk crystal in our DFT code (3 atoms): 8 s on 16 vCPUs (Intel Xeon).", "HSE06 band edges of a bulk crystal in our DFT code (38 atoms): 45 s on 60 vCPUs (AMD EPYC).", "r²SCAN+rVV10 relaxation of a slab in our DFT code, 3 runs (133 to 295 atoms): 167 to 3,017 s each on 16 vCPUs (AMD EPYC).", "r²SCAN+rVV10 single point of a slab in our DFT code, 3 runs (133 to 295 atoms): 94 to 379 s each on 16 vCPUs (AMD EPYC).", "HSE06 band edges of SrO₂, at listed points and over the zone, in our DFT code (3 atoms): 11 s on 16 vCPUs (Intel Xeon).", "HSE06 band edges of Bi₄Ge₃O₁₂, at listed points and over the zone, in our DFT code (38 atoms): 43 s on 16 vCPUs (AMD EPYC).", "HSE06 band edges of Bi₄Ge₃O₁₂ over the zone, without and with spin–orbit coupling, each started from r²SCAN, in our DFT code (38 atoms): 4,048 s on 16 vCPUs (Intel Xeon)."]}